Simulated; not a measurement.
{"series": "Adsorption of the chlorosilanes on 4H-SiC(0001), with one OH on each top Si atom", "what_changes": "the number of Cl", "about": "These values are gathered from the members' own records, and the series may have further members that aren't given here. A pair of members is compared in the methods that have both. The methods disagree on it if two put it in opposite orders, each by more than any stated margin, and it's otherwise too close to tell if one is within that margin. Signs are counted likewise. A percentage is null where the mean size is within the margin. Agreement between methods doesn't show that they're right.", "quantities": [{"quantity": "adsorption energy, in eV", "methods_and_checks": ["Plane-wave PAW DFT, with one adsorbate in a periodic slab's cell. A learned potential proposed the poses, r²SCAN+rVV10 relaxed the best, and the other functionals took its lowest structure, which they relaxed again on metals and left as it was elsewhere, so another form may be lower in them. Each value is for the lowest structure found in which the adsorbate stays whole, counted from the clean slab and the free adsorbate, and is negative for binding. A member that reacted in every start, or in effect in its lowest structure, is missing. Reactions weren't searched for and no barrier was calculated, so a member with no remark on a lower product may be only metastable too. Members can also differ in their cell, as each one's coverage shows, and unlike surfaces in their slab's thickness and in how fully they're ended."], "members": [{"member": "SiH4", "note": "1.0 per nm²; no bond to the surface; its class is unchecked against measurements", "r²SCAN+rVV10": -0.2, "rev-vdW-DF2": -0.18, "RPBE-D3": -0.2, "HSE06-D3": -0.24, "ωB97M-V": -0.23}, {"member": "SiH2Cl2", "note": "1.0 per nm²; no bond to the surface; its class is unchecked against measurements", "r²SCAN+rVV10": -0.33, "rev-vdW-DF2": -0.28, "RPBE-D3": -0.3, "HSE06-D3": -0.38, "ωB97M-V": -0.36}, {"member": "SiHCl3", "note": "1.0 per nm²; no bond to the surface; its class is unchecked against measurements", "r²SCAN+rVV10": -0.37, "rev-vdW-DF2": -0.31, "RPBE-D3": -0.33, "HSE06-D3": -0.42, "ωB97M-V": -0.4}, {"member": "SiCl4", "note": "1.0 per nm²; no bond to the surface; its class is unchecked against measurements", "r²SCAN+rVV10": -0.38, "rev-vdW-DF2": -0.32, "RPBE-D3": -0.35, "HSE06-D3": -0.44, "ωB97M-V": -0.42}], "agreement": {"margin": 0.05, "all methods": {"on_each_member's_sign": {"agree": 4, "disagree": 0}, "on_each_pair's_order": {"agree": 3, "disagree": 0, "too_close_to_tell": 3}}, "rev-vdW-DF2 against r²SCAN+rVV10": {"on_each_member's_sign": {"agree": 4, "disagree": 0}, "on_each_pair's_order": {"agree": 3, "disagree": 0, "too_close_to_tell": 3}, "mean_difference": 0.0475, "mean_absolute_difference_as_percent_of_the_mean_size": 14.8, "mean_absolute_difference_in_changes_between_members_as_percent_of_their_mean_size": 22.4}, "RPBE-D3 against r²SCAN+rVV10": {"on_each_member's_sign": {"agree": 4, "disagree": 0}, "on_each_pair's_order": {"agree": 3, "disagree": 0, "too_close_to_tell": 3}, "mean_difference": 0.025, "mean_absolute_difference_as_percent_of_the_mean_size": 7.8, "mean_absolute_difference_in_changes_between_members_as_percent_of_their_mean_size": 20.7}, "HSE06-D3 against r²SCAN+rVV10": {"on_each_member's_sign": {"agree": 4, "disagree": 0}, "on_each_pair's_order": {"agree": 3, "disagree": 0, "too_close_to_tell": 3}, "mean_difference": -0.05, "mean_absolute_difference_as_percent_of_the_mean_size": 15.6, "mean_absolute_difference_in_changes_between_members_as_percent_of_their_mean_size": 10.3}, "ωB97M-V against r²SCAN+rVV10": {"on_each_member's_sign": {"agree": 4, "disagree": 0}, "on_each_pair's_order": {"agree": 3, "disagree": 0, "too_close_to_tell": 3}, "mean_difference": -0.0325, "mean_absolute_difference_as_percent_of_the_mean_size": 10.2, "mean_absolute_difference_in_changes_between_members_as_percent_of_their_mean_size": 5.2}}}]}